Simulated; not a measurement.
{"material": "Cmcm YBO₃(100) on I4₁/amd HfSiO₄(101)", "family": "junctions of semiconductors and insulators", "design": {"substrate": "HfSiO4", "film": "YBO3", "fit": 1}, "method": "One abrupt interface between two stoichiometric slabs in vacuum, at 0 K, with the film strained to the substrate. Indices are on the axes of each space group's standard setting. Each crystal was relaxed beforehand in r²SCAN+rVV10 in VASP. The learned potential PET-MAD ranked its faces and endings, and with D3 chose the arrangement, and but for magnetic metals and some other magnets set the film's thinning and inner displacements and each slab's far face, which DFT holds as they are. r²SCAN+rVV10 in our DFT code (PAW, 480 eV, dipole correction) relaxed up to 6 Å on each side of the interface, and the same atoms of each slab alone, for up to three pairs of endings. The values are those of the pair with the highest work of separation less the cost of its two cuts, which is the potential's less what the bare slabs gain in DFT. Band edges are those of the unstrained bulk crystals in HSE06, plus any spin–orbit shift from r²SCAN in VASP, lined up by the atoms' potentials in each slab's middle, and followed to the interface along any field there.", "check_against_measurements": {"summary": "The valence offsets were compared with published measurements on 103 pairs, whatever face was measured, and the conduction offsets on 40, many of them derived from measured gaps. They were 0.91 and 0.93 eV off (root mean square). Half of the valence offsets were within 0.38 eV, but 19 missed by over 1 eV, and the worst by 3.9 eV. Sorted afterwards, those with a face that is said to be made neutral by a partly filled plane, or with a warning of a field, did no better than predicting no change, and those with a gap of over 6 eV were about 1.2 eV off. The work and the dipole are unchecked. About a fifth of the library was added after this comparison: most of its magnets, ordered alloys and semimetals, every crystal of over 24 atoms, and those with Pr, Nd or a noble gas.", "properties": {"valence offset": {"bar": "missed, with a mean error in a change of 0.92 eV, against a bar of 0.35 and 1.76 for predicting no change", "least_change_taken_as_resolved": "0.95 eV"}, "conduction offset": {"bar": "missed, with a mean error in a change of 0.70 eV, against a bar of 0.35 and 1.42 for predicting no change", "least_change_taken_as_resolved": "0.95 eV"}}}, "known_limit": "Our DFT code often warns that a k-mesh, which is shifted off Γ, lacks the crystal's symmetry. For 107 bulk crystals with that warning, the HSE06 gaps were within 0.1 eV of VASP's. Its effect on the slabs is untested.", "warnings": ["Only those faces of YBO₃ that have small cells were tried, so it may have one of lower energy.", "Nothing tests how far the two crystals would react in time, or whether this interface could be grown. Other faces, endings or oxygen contents can give very different values."], "substrate": {"formula": "HfSiO4", "space_group": "I4_1/amd", "lattice_lengths_A": [6.557, 6.557, 5.963], "face": "(101)", "cells_in_the_ending": 1, "outer_planes_before_relaxing": "Hf, O₃ at 0.4 Å, SiO at 1.1 Å, SiO at 2.2 Å", "on_the_relaxed_bare_face": "each element's outermost atom lies at a depth of 0.0 Å for O, 0.2 Å for Hf and 0.8 Å for Si", "hse06_gap_eV": 7.29, "r2scan_rvv10_gap_without_spin_orbit_coupling_eV": 6.06, "spin_orbit_coupling_included": true, "bare_ionisation_energy_eV": 7.26, "bare_electron_affinity_eV": -0.03}, "film": {"formula": "YBO3", "space_group": "Cmcm", "lattice_lengths_A": [11.308, 6.519, 8.816], "face": "(100)", "cells_in_the_ending": 1, "outer_planes_before_relaxing": "Y₂O₄, B₂O₂ at 0.7 Å, Y₂B₂O₆ at 2.0 Å", "on_the_relaxed_bare_face": "each element's outermost atom lies at a depth of 0.0 Å for O, 0.3 Å for Y and 0.6 Å for B", "note": "The lattice lengths are the unstrained crystal's, and the bare levels the strained film's.", "hse06_gap_eV": 7.12, "r2scan_rvv10_gap_without_spin_orbit_coupling_eV": 5.88, "spin_orbit_coupling_included": true, "bare_ionisation_energy_eV": 7.1, "bare_electron_affinity_eV": -0.01}, "fit": "1 cell of YBO₃(100) on 2 of HfSiO₄(101), with [010] along [010], in 58.1 Å² and 240 atoms; the film is strained by +0.6% and +0.5% in the plane and −0.3% along its normal", "values": {"valence_offset_eV": 0.22, "conduction_offset_eV": 0.05, "work_of_separation_J_per_m2": 2.36, "shortest_distance_across_A": 2.12, "interface_dipole_eV": 0.06, "alignment": "between types I and II, as the two conduction edges are nearly level"}, "standard_errors": {}, "definitions": {"valence_offset_eV": "The film's valence edge less the substrate's.", "conduction_offset_eV": "The film's conduction edge less the substrate's.", "work_of_separation_J_per_m2": "The energy to part the interface into two relaxed slabs, with the film still strained.", "shortest_distance_across_A": "The shortest distance between an atom of the substrate and one of the film.", "interface_dipole_eV": "How far joining raises the film's levels against the substrate's, from where a common vacuum level puts them."}, "search": ["the learned potential PET-MAD, with D3's dispersion, relaxed 32 placings, and has a work of separation of 2.37 J/m² for this one", "HfSiO₄ ends, before relaxing and in one cell of its face, in Hf, O₃ at 0.4 Å, SiO at 1.1 Å, SiO at 2.2 Å", "YBO₃ ends, before relaxing and in one cell of its face, in Y₂O₄, B₂O₂ at 0.7 Å, Y₂B₂O₆ at 2.0 Å"], "other_endings": [], "bonding": "shortest distance across 2.12 Å (O–Hf, the film's atom first); contacts within 1.17 times their covalent radii and 0.7 Å of both atoms' shortest: O–Hf 6.9 per nm² at 2.12–2.18 Å, Y–O 6.9 per nm² at 2.32–2.45 Å, B–Hf 3.4 per nm² at 2.60 Å", "structure": {"cell_A": [[-3.9, 5.271, 0.0], [-7.125, -5.271, 0.0], [0.0, 0.0, 57.6]], "symbols": "Hf O O O O Si Si O O O O Hf Hf O O O O Si Si O O O O Hf Hf O O O O Si Si O O O O Hf Hf O O O O Si Si O O O O Hf Hf O O O O Si Si O O O O Hf Hf O O O O Si Si O O O O Hf Hf O O O O Si Si O O O O Hf Hf O O O O Si Si O O O O Hf Hf O O O O Si Si O O O O Hf Hf O O O O Si Si O O O O Hf O O O O Y Y B B O O Y Y B B O O O O O O O O B B Y Y O O O O O O O O Y Y B B O O Y Y B B O O O O O O O O B B Y Y O O O O O O O O Y Y B B O O Y Y B B O O O O O O O O B B Y Y O O O O O O O O Y Y B B O O Y Y B B O O O O O O O O B B Y Y O O O O", "substrate_atoms": 120, "positions_from_the_learned_potential_A": [[-8.14, -1.94, 7.29], [-9.51, -0.5, 7.12], [-7.16, -3.67, 7.12], [-2.64, 2.13, 7.58], [-6.58, -0.79, 7.94], [-5.23, 0.2, 7.86], [-2.56, 2.19, 9.16], [-8.35, -2.1, 9.31], [-5.11, 0.3, 9.54], [-3.82, 2.77, 9.97], [-2.38, 0.81, 9.97], [-6.82, -0.97, 10.26], [-4.12, 1.03, 11.33], [-7.16, -2.73, 11.68], [-8.61, -0.78, 11.68], [-5.86, -0.26, 11.94], [-2.65, 2.11, 12.43], [-8.47, -2.19, 12.45], [-5.72, -0.15, 13.56], [-4.41, 0.81, 13.58], [-8.34, -2.09, 14.07], [-1.51, 0.39, 14.35], [-3.97, 3.71, 14.35], [-2.96, 1.89, 14.66], [-7.33, -1.35, 15.76], [-3.27, 0.15, 16.07], [-4.71, 2.1, 16.07], [-1.96, 2.63, 16.35], [-5.88, -0.27, 16.85], [-4.58, 0.69, 16.86], [-8.94, -2.54, 17.97], [-7.64, -1.57, 17.99], [-4.44, 0.8, 18.48], [-3.12, 3.28, 18.76], [-1.68, 1.33, 18.76], [-6.19, -0.5, 19.07], [-3.43, 1.54, 20.17], [-6.5, -2.24, 20.48], [-7.94, -0.29, 20.48], [-5.18, 0.24, 20.77], [-1.98, 2.61, 21.26], [-7.8, -1.69, 21.28], [-5.04, 0.35, 22.38], [-3.74, 1.31, 22.4], [-7.67, -1.59, 22.9], [-0.84, 0.89, 23.17], [-3.3, 4.21, 23.16], [-2.29, 2.4, 23.49], [-6.66, -0.89, 24.58], [-2.62, 0.67, 24.85], [-4.05, 2.64, 24.9], [-8.34, -2.26, 25.24], [-5.23, 0.3, 25.59], [-3.9, 1.23, 25.67], [-8.18, -2.2, 26.88], [-6.89, -1.18, 26.87], [-3.74, 1.3, 27.26], [-9.48, -1.63, 27.6], [-7.92, -3.57, 27.75], [-5.6, 0.29, 27.73], [-6.52, 3.33, 7.29], [-3.99, -0.5, 7.12], [-5.54, 1.6, 7.12], [-8.15, 2.13, 7.58], [-1.06, -0.79, 7.94], [-10.75, 0.2, 7.86], [-4.17, -3.08, 9.16], [-2.84, -2.1, 9.31], [-6.72, -4.97, 9.54], [-5.44, -2.5, 9.97], [-7.89, 0.81, 9.97], [-1.31, -0.97, 10.26], [-5.74, -4.24, 11.33], [-5.55, 2.54, 11.68], [-3.1, -0.78, 11.68], [-0.35, -0.26, 11.94], [-8.17, 2.11, 12.43], [-2.96, -2.19, 12.45], [-4.11, 5.12, 13.56], [-6.03, -4.46, 13.58], [-2.82, -2.09, 14.07], [-7.02, 0.39, 14.35], [-5.58, -1.56, 14.35], [-4.58, -3.38, 14.66], [-1.82, -1.35, 15.76], [-8.78, 0.15, 16.07], [-6.33, -3.17, 16.07], [-3.57, -2.64, 16.35], [-4.27, 5.0, 16.85], [-6.19, -4.58, 16.86], [-3.43, -2.54, 17.97], [-2.13, -1.57, 17.99], [-6.05, -4.47, 18.48], [-4.74, -1.99, 18.76], [-7.19, 1.33, 18.76], [-0.68, -0.5, 19.07], [-5.04, -3.73, 20.17], [-4.88, 3.03, 20.48], [-2.43, -0.29, 20.48], [-6.8, -5.03, 20.77], [-7.49, 2.61, 21.26], [-2.29, -1.69, 21.28], [-6.66, -4.92, 22.38], [-5.35, -3.96, 22.4], [-6.05, 3.67, 22.89], [-6.35, 0.89, 23.16], [-4.91, -1.06, 23.17], [-7.79, 2.38, 23.49], [-1.18, -0.83, 24.58], [-8.07, 0.63, 24.9], [-5.64, -2.7, 24.85], [-2.99, -2.04, 25.24], [-10.65, 0.17, 25.59], [-9.38, 1.18, 25.67], [-2.89, -1.9, 26.88], [-1.53, -0.97, 26.87], [-5.36, -3.96, 27.26], [-4.11, -1.26, 27.76], [-6.62, 1.95, 27.59], [-10.77, -0.18, 27.73], [-2.75, 1.54, 50.48], [-7.8, -2.2, 50.48], [-2.77, -1.56, 50.48], [-4.84, -3.09, 50.48], [-8.27, -0.01, 50.14], [-4.71, 2.62, 50.14], [-3.65, -2.52, 49.92], [-1.86, 2.5, 49.92], [-6.62, 1.48, 49.74], [-2.8, 3.77, 49.75], [-6.32, -2.65, 48.69], [-2.76, -0.01, 48.69], [-3.24, 4.37, 48.45], [-6.17, 0.88, 48.45], [-1.46, 1.95, 48.55], [-4.06, -1.98, 48.55], [-9.75, 0.42, 48.45], [-6.79, -0.44, 48.45], [-4.73, 1.08, 48.45], [-4.69, 4.17, 48.45], [-2.71, 3.65, 47.28], [-6.7, 1.6, 47.28], [-1.8, 2.42, 47.15], [-3.71, -2.44, 47.15], [-8.27, -0.01, 46.53], [-4.71, 2.63, 46.54], [-2.92, -1.43, 46.53], [-4.92, -2.91, 46.53], [-2.6, 1.41, 46.53], [-7.72, -2.38, 46.53], [-4.55, 4.03, 44.84], [-9.67, 0.27, 44.85], [-4.86, 1.22, 44.84], [-6.87, -0.29, 44.85], [-6.32, -2.64, 44.79], [-2.76, -0.01, 44.78], [-5.65, 0.18, 44.23], [-3.77, 5.08, 44.23], [-4.76, -1.03, 44.09], [-0.76, 1.01, 44.09], [-8.27, -0.01, 42.86], [-4.71, 2.62, 42.86], [-1.27, 1.71, 42.86], [-4.25, -1.73, 42.86], [-3.39, 4.57, 42.86], [-6.03, 0.68, 42.86], [-7.8, -2.23, 42.86], [-4.85, -3.05, 42.86], [-2.8, -1.54, 42.86], [-2.71, 1.52, 42.86], [-0.76, 1.01, 41.63], [-4.76, -1.03, 41.63], [-3.77, 5.08, 41.5], [-5.65, 0.18, 41.5], [-6.32, -2.64, 40.94], [-2.76, -0.01, 40.94], [-4.86, 1.22, 40.89], [-6.87, -0.29, 40.88], [-4.55, 4.03, 40.89], [-9.67, 0.27, 40.88], [-2.6, 1.4, 39.21], [-7.72, -2.37, 39.21], [-2.91, -1.42, 39.2], [-4.92, -2.92, 39.21], [-8.27, -0.01, 39.15], [-4.71, 2.62, 39.15], [-3.7, -2.46, 38.59], [-1.82, 2.44, 38.59], [-6.71, 1.61, 38.46], [-2.71, 3.64, 38.46], [-6.32, -2.64, 37.23], [-2.76, -0.01, 37.23], [-3.22, 4.34, 37.23], [-6.2, 0.91, 37.23], [-1.44, 1.93, 37.23], [-4.08, -1.95, 37.23], [-9.75, 0.4, 37.23], [-6.8, -0.42, 37.23], [-4.75, 1.09, 37.23], [-4.66, 4.15, 37.23], [-2.71, 3.65, 36.0], [-6.71, 1.61, 36.0], [-1.82, 2.44, 35.86], [-3.7, -2.46, 35.86], [-8.27, -0.01, 35.3], [-4.71, 2.63, 35.31], [-2.91, -1.42, 35.25], [-4.92, -2.92, 35.24], [-2.6, 1.4, 35.25], [-7.72, -2.37, 35.24], [-4.46, 4.02, 33.58], [-9.66, 0.32, 33.49], [-4.8, 1.2, 33.49], [-6.86, -0.18, 33.59], [-6.37, -2.63, 33.5], [-2.76, -0.06, 33.5], [-5.63, 0.14, 32.94], [-3.79, 5.11, 32.93], [-4.79, -1.09, 32.86], [-0.83, 1.0, 32.86], [-8.28, -0.01, 31.64], [-4.71, 2.61, 31.64], [-8.41, -3.41, 31.67], [-4.1, -1.78, 31.67], [-3.52, 4.65, 31.52], [-5.98, 0.53, 31.52], [-8.06, -2.09, 32.02], [-4.82, -3.04, 31.42], [-2.74, -1.84, 32.02], [-2.69, 1.54, 31.42], [-7.65, -3.8, 30.47], [-4.26, -0.95, 30.47], [-7.06, -5.13, 30.31], [-5.35, 0.01, 30.31], [-5.43, -2.7, 29.22], [-2.56, 0.86, 29.21], [-4.8, 1.14, 29.57], [-6.38, -0.64, 29.46], [-4.76, 4.63, 29.45], [-9.71, 0.34, 29.57]], "relaxed_positions_A": [[-8.14, -1.94, 7.29], [-9.51, -0.5, 7.12], [-7.16, -3.67, 7.12], [-2.64, 2.13, 7.58], [-6.58, -0.79, 7.94], [-5.23, 0.2, 7.86], [-2.56, 2.19, 9.16], [-8.35, -2.1, 9.31], [-5.11, 0.3, 9.54], [-3.82, 2.77, 9.97], [-2.38, 0.81, 9.97], [-6.82, -0.97, 10.26], [-4.12, 1.03, 11.33], [-7.16, -2.73, 11.68], [-8.61, -0.78, 11.68], [-5.86, -0.26, 11.94], [-2.65, 2.11, 12.43], [-8.47, -2.19, 12.45], [-5.72, -0.15, 13.56], [-4.41, 0.81, 13.58], [-8.34, -2.09, 14.07], [-1.51, 0.39, 14.35], [-3.97, 3.71, 14.35], [-2.96, 1.89, 14.66], [-7.33, -1.35, 15.76], [-3.27, 0.15, 16.07], [-4.71, 2.1, 16.07], [-1.96, 2.63, 16.35], [-5.88, -0.27, 16.85], [-4.58, 0.69, 16.86], [-8.94, -2.54, 17.97], [-7.64, -1.57, 17.99], [-4.44, 0.8, 18.48], [-3.12, 3.28, 18.76], [-1.68, 1.33, 18.76], [-6.19, -0.5, 19.07], [-3.43, 1.54, 20.17], [-6.5, -2.24, 20.48], [-7.94, -0.29, 20.48], [-5.18, 0.24, 20.77], [-1.98, 2.61, 21.26], [-7.8, -1.69, 21.28], [-5.04, 0.35, 22.38], [-3.74, 1.31, 22.4], [-7.67, -1.59, 22.89], [-0.84, 0.89, 23.17], [-3.29, 4.21, 23.16], [-2.29, 2.4, 23.49], [-6.65, -0.89, 24.58], [-2.62, 0.67, 24.85], [-4.05, 2.64, 24.9], [-8.34, -2.26, 25.24], [-5.24, 0.3, 25.59], [-3.9, 1.23, 25.67], [-8.18, -2.21, 26.88], [-6.89, -1.18, 26.87], [-3.74, 1.29, 27.27], [-9.49, -1.64, 27.58], [-7.93, -3.57, 27.75], [-5.61, 0.29, 27.73], [-6.52, 3.33, 7.29], [-3.99, -0.5, 7.12], [-5.54, 1.6, 7.12], [-8.15, 2.13, 7.58], [-1.06, -0.79, 7.94], [-10.75, 0.2, 7.86], [-4.17, -3.08, 9.16], [-2.84, -2.1, 9.31], [-6.72, -4.97, 9.54], [-5.44, -2.5, 9.97], [-7.89, 0.81, 9.97], [-1.31, -0.97, 10.26], [-5.74, -4.24, 11.33], [-5.55, 2.54, 11.68], [-3.1, -0.78, 11.68], [-0.35, -0.26, 11.94], [-8.17, 2.11, 12.43], [-2.96, -2.19, 12.45], [-4.11, 5.12, 13.56], [-6.03, -4.46, 13.58], [-2.82, -2.09, 14.07], [-7.02, 0.39, 14.35], [-5.58, -1.56, 14.35], [-4.58, -3.38, 14.66], [-1.82, -1.35, 15.76], [-8.78, 0.15, 16.07], [-6.33, -3.17, 16.07], [-3.57, -2.64, 16.35], [-4.27, 5.0, 16.85], [-6.19, -4.58, 16.86], [-3.43, -2.54, 17.97], [-2.13, -1.57, 17.99], [-6.05, -4.47, 18.48], [-4.74, -1.99, 18.76], [-7.19, 1.33, 18.76], [-0.68, -0.5, 19.07], [-5.04, -3.73, 20.17], [-4.88, 3.03, 20.48], [-2.43, -0.29, 20.48], [-6.8, -5.03, 20.77], [-7.49, 2.61, 21.26], [-2.29, -1.69, 21.28], [-6.66, -4.92, 22.38], [-5.35, -3.96, 22.4], [-6.05, 3.67, 22.89], [-6.35, 0.89, 23.16], [-4.91, -1.06, 23.17], [-7.79, 2.38, 23.49], [-1.18, -0.83, 24.58], [-8.07, 0.62, 24.9], [-5.63, -2.7, 24.85], [-2.99, -2.04, 25.24], [-10.66, 0.18, 25.59], [-9.38, 1.18, 25.67], [-2.89, -1.91, 26.88], [-1.53, -0.97, 26.87], [-5.37, -3.96, 27.27], [-4.12, -1.27, 27.75], [-6.63, 1.94, 27.58], [-10.77, -0.18, 27.73], [-2.75, 1.54, 50.47], [-7.8, -2.2, 50.47], [-2.76, -1.55, 50.47], [-4.83, -3.09, 50.47], [-8.27, -0.01, 50.14], [-4.71, 2.63, 50.14], [-3.65, -2.52, 49.91], [-1.86, 2.51, 49.91], [-6.61, 1.49, 49.74], [-2.79, 3.77, 49.74], [-6.32, -2.64, 48.69], [-2.76, -0.01, 48.69], [-3.24, 4.38, 48.44], [-6.17, 0.88, 48.44], [-1.46, 1.96, 48.54], [-4.06, -1.97, 48.54], [-9.75, 0.42, 48.44], [-6.79, -0.44, 48.44], [-4.73, 1.08, 48.44], [-4.68, 4.17, 48.45], [-2.71, 3.66, 47.27], [-6.7, 1.6, 47.27], [-1.8, 2.43, 47.15], [-3.71, -2.44, 47.15], [-8.27, -0.01, 46.53], [-4.7, 2.63, 46.53], [-2.91, -1.42, 46.53], [-4.92, -2.91, 46.52], [-2.6, 1.41, 46.52], [-7.72, -2.38, 46.53], [-4.55, 4.04, 44.84], [-9.67, 0.27, 44.84], [-4.86, 1.22, 44.83], [-6.87, -0.28, 44.84], [-6.32, -2.64, 44.78], [-2.76, -0.01, 44.78], [-5.65, 0.18, 44.22], [-3.77, 5.08, 44.22], [-4.76, -1.02, 44.09], [-0.76, 1.01, 44.09], [-8.27, -0.01, 42.86], [-4.71, 2.63, 42.86], [-1.27, 1.71, 42.86], [-4.25, -1.72, 42.86], [-3.39, 4.57, 42.86], [-6.03, 0.69, 42.86], [-7.79, -2.23, 42.86], [-4.85, -3.05, 42.86], [-2.8, -1.54, 42.86], [-2.71, 1.52, 42.86], [-0.75, 1.01, 41.63], [-4.76, -1.02, 41.63], [-3.76, 5.08, 41.49], [-5.65, 0.18, 41.49], [-6.32, -2.64, 40.93], [-2.76, -0.01, 40.94], [-4.86, 1.22, 40.88], [-6.87, -0.28, 40.87], [-4.55, 4.04, 40.88], [-9.67, 0.27, 40.88], [-2.6, 1.4, 39.2], [-7.72, -2.37, 39.2], [-2.91, -1.41, 39.2], [-4.92, -2.92, 39.2], [-8.27, -0.0, 39.14], [-4.71, 2.63, 39.14], [-3.7, -2.45, 38.58], [-1.82, 2.44, 38.58], [-6.71, 1.61, 38.45], [-2.71, 3.65, 38.45], [-6.32, -2.64, 37.22], [-2.76, -0.01, 37.22], [-3.22, 4.35, 37.22], [-6.2, 0.91, 37.22], [-1.44, 1.94, 37.22], [-4.08, -1.95, 37.22], [-9.74, 0.41, 37.22], [-6.8, -0.42, 37.22], [-4.75, 1.1, 37.22], [-4.66, 4.16, 37.22], [-2.7, 3.65, 35.99], [-6.71, 1.61, 35.99], [-1.82, 2.44, 35.86], [-3.7, -2.45, 35.86], [-8.27, -0.01, 35.3], [-4.7, 2.63, 35.3], [-2.91, -1.41, 35.24], [-4.92, -2.92, 35.24], [-2.6, 1.4, 35.24], [-7.72, -2.37, 35.24], [-4.46, 4.03, 33.58], [-9.66, 0.32, 33.48], [-4.8, 1.21, 33.49], [-6.86, -0.18, 33.58], [-6.37, -2.63, 33.5], [-2.76, -0.06, 33.5], [-5.63, 0.15, 32.93], [-3.79, 5.11, 32.93], [-4.79, -1.09, 32.85], [-0.82, 1.0, 32.85], [-8.28, -0.01, 31.63], [-4.71, 2.62, 31.63], [-8.4, -3.41, 31.66], [-4.1, -1.77, 31.66], [-3.51, 4.65, 31.52], [-5.98, 0.55, 31.52], [-8.05, -2.09, 32.0], [-4.8, -3.04, 31.41], [-2.73, -1.82, 32.0], [-2.69, 1.56, 31.41], [-7.64, -3.81, 30.47], [-4.26, -0.93, 30.47], [-7.06, -5.14, 30.31], [-5.37, 0.02, 30.31], [-5.45, -2.71, 29.22], [-2.57, 0.84, 29.21], [-4.81, 1.15, 29.57], [-6.4, -0.64, 29.46], [-4.76, 4.61, 29.46], [-9.71, 0.33, 29.57]], "largest_force_eV_per_A": 0.034}, "run_times": ["structure search with the learned potential PET-MAD and D3 (240 atoms): 775 s on 16 vCPUs (AMD EPYC).", "r²SCAN+rVV10 potentials and edges of a bulk crystal in our DFT code, 2 runs (12 to 30 atoms): 7 to 10 s each on 16 vCPUs (AMD EPYC, Intel Xeon).", "HSE06 band edges of a bulk crystal in our DFT code (12 atoms): 29 s on 16 vCPUs (Intel Xeon).", "HSE06 band edges of a bulk crystal in our DFT code (30 atoms): 8 s on 60 vCPUs (AMD EPYC).", "r²SCAN+rVV10 relaxation of a slab in our DFT code, 3 runs (120 to 240 atoms): 117 to 369 s each on 16 vCPUs (AMD EPYC, Intel Xeon).", "r²SCAN+rVV10 single point of a slab in our DFT code, 3 runs (120 to 240 atoms): 68 to 435 s each on 16 vCPUs (AMD EPYC)."]}